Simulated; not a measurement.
{"material": "P4₂/mbc SeO₂(100) on Pnma BaBr₂(001)", "family": "junctions of semiconductors and insulators", "design": {"substrate": "BaBr2", "film": "SeO2", "fit": 1}, "method": "One abrupt interface between two stoichiometric slabs in vacuum, at 0 K, with the film strained to the substrate. Indices are on the axes of each space group's standard setting. Each crystal was relaxed beforehand in r²SCAN+rVV10 in VASP. The learned potential PET-MAD ranked its faces and endings, and with D3 chose the arrangement, and but for magnetic metals and some other magnets set the film's thinning and inner displacements and each slab's far face, which DFT holds as they are. r²SCAN+rVV10 in our DFT code (PAW, 480 eV, dipole correction) relaxed up to 6 Å on each side of the interface, and the same atoms of each slab alone, for up to three pairs of endings. The values are those of the pair with the highest work of separation less the cost of its two cuts, which is the potential's less what the bare slabs gain in DFT. Band edges are those of the unstrained bulk crystals in HSE06, plus any spin–orbit shift from r²SCAN in VASP, lined up by the atoms' potentials in each slab's middle, and followed to the interface along any field there.", "check_against_measurements": {"summary": "The valence offsets were compared with published measurements on 103 pairs, whatever face was measured, and the conduction offsets on 40, many of them derived from measured gaps. They were 0.91 and 0.93 eV off (root mean square). Half of the valence offsets were within 0.38 eV, but 19 missed by over 1 eV, and the worst by 3.9 eV. Sorted afterwards, those with a face that is said to be made neutral by a partly filled plane, or with a warning of a field, did no better than predicting no change, and those with a gap of over 6 eV were about 1.2 eV off. The work and the dipole are unchecked. About a fifth of the library was added after this comparison: most of its magnets, ordered alloys and semimetals, every crystal of over 24 atoms, and those with Pr, Nd or a noble gas.", "properties": {"valence offset": {"bar": "missed, with a mean error in a change of 0.92 eV, against a bar of 0.35 and 1.76 for predicting no change", "least_change_taken_as_resolved": "0.95 eV"}, "conduction offset": {"bar": "missed, with a mean error in a change of 0.70 eV, against a bar of 0.35 and 1.42 for predicting no change", "least_change_taken_as_resolved": "0.95 eV"}}}, "warnings": ["Nothing tests how far the two crystals would react in time, or whether this interface could be grown. Other faces, endings or oxygen contents can give very different values."], "substrate": {"formula": "BaBr2", "space_group": "Pnma", "lattice_lengths_A": [8.241, 4.939, 9.924], "face": "(001)", "cells_in_the_ending": 1, "outer_planes_before_relaxing": "Br, Ba at 0.5 Å, Br at 1.0 Å, Br at 2.4 Å", "on_the_relaxed_bare_face": "each element's outermost atom lies at a depth of 0.0 Å for Br and 0.8 Å for Ba", "hse06_gap_eV": 5.19, "r2scan_rvv10_gap_without_spin_orbit_coupling_eV": 4.68, "spin_orbit_coupling_included": true, "bare_ionisation_energy_eV": 6.65, "bare_electron_affinity_eV": 1.46}, "film": {"formula": "SeO2", "space_group": "P4_2/mbc", "lattice_lengths_A": [8.244, 8.244, 5.059], "face": "(100)", "cells_in_the_ending": 1, "outer_planes_before_relaxing": "O, SeO₂ at 1.6 Å, SeO at 2.1 Å, SeO at 3.1 Å", "on_the_relaxed_bare_face": "each element's outermost atom lies at a depth of 0.0 Å for O and 1.6 Å for Se", "note": "The lattice lengths are the unstrained crystal's, and the bare levels the strained film's.", "hse06_gap_eV": 5.02, "r2scan_rvv10_gap_without_spin_orbit_coupling_eV": 4.0, "spin_orbit_coupling_included": true, "bare_ionisation_energy_eV": 9.2, "bare_electron_affinity_eV": 4.19}, "fit": "1 cell of SeO₂(100) on 1 of BaBr₂(001), with [001] along [010], in 40.7 Å² and 84 atoms; the film is strained by +0.0% and −2.4% in the plane and +2.1% along its normal", "values": {"valence_offset_eV": -1.68, "conduction_offset_eV": -1.86, "work_of_separation_J_per_m2": 0.69, "shortest_distance_across_A": 2.82, "interface_dipole_eV": 0.87, "alignment": "staggered (type II), with the lower conduction edge in SeO₂ and the higher valence edge in BaBr₂"}, "standard_errors": {}, "definitions": {"valence_offset_eV": "The film's valence edge less the substrate's.", "conduction_offset_eV": "The film's conduction edge less the substrate's.", "work_of_separation_J_per_m2": "The energy to part the interface into two relaxed slabs, with the film still strained.", "shortest_distance_across_A": "The shortest distance between an atom of the substrate and one of the film.", "interface_dipole_eV": "How far joining raises the film's levels against the substrate's, from where a common vacuum level puts them."}, "search": ["the learned potential PET-MAD, with D3's dispersion, relaxed 32 placings, and has a work of separation of 0.73 J/m² for this one", "BaBr₂ ends, before relaxing and in one cell of its face, in Br, Ba at 0.5 Å, Br at 1.0 Å, Br at 2.4 Å", "SeO₂ ends, before relaxing and in one cell of its face, in O, SeO₂ at 1.6 Å, SeO at 2.1 Å, SeO at 3.1 Å"], "other_endings": [], "bonding": "shortest distance across 2.82 Å (O–Ba, the film's atom first); contacts within 1.17 times their covalent radii and 0.7 Å of both atoms' shortest: O–Ba 7.4 per nm² at 2.82–2.86 Å", "structure": {"cell_A": [[4.939, 0.0, 0.0], [0.0, 8.241, 0.0], [0.0, 0.0, 56.0]], "symbols": "Br Ba Br Br Ba Br Br Ba Br Br Ba Br Br Ba Br Br Ba Br Br Ba Br Br Ba Br O Se O O O Se Se O O O Se O O Se O O O Se Se O O O Se O O Se O O O Se Se O O O Se O O Se O O O Se Se O O O Se O O Se O O O Se Se O O O Se O", "substrate_atoms": 24, "positions_from_the_learned_potential_A": [[3.7, 8.11, 7.4], [1.23, 6.22, 8.16], [1.23, 2.95, 8.17], [3.7, 5.21, 9.86], [3.69, 2.0, 10.14], [1.23, 8.0, 10.83], [1.23, 3.89, 12.38], [3.7, 6.17, 12.9], [3.7, 1.19, 13.38], [1.23, 7.06, 14.77], [1.23, 2.07, 15.25], [3.7, 4.35, 15.77], [3.7, 0.23, 17.34], [1.23, 6.19, 17.86], [1.23, 2.94, 18.34], [3.7, 5.31, 19.73], [3.7, 2.05, 20.21], [1.23, 8.01, 20.73], [1.22, 3.85, 22.37], [3.69, 6.12, 23.0], [3.69, 1.12, 23.22], [1.22, 6.9, 24.85], [1.22, 1.89, 25.16], [3.69, 4.31, 26.2], [3.86, 5.23, 48.6], [3.76, 5.02, 47.03], [4.92, 3.6, 46.71], [2.46, 3.74, 46.92], [1.18, 6.4, 46.61], [1.24, 7.98, 46.26], [1.31, 3.78, 45.57], [1.4, 2.2, 45.11], [2.69, 7.9, 45.23], [0.14, 8.05, 44.83], [3.78, 1.08, 44.82], [3.71, 4.19, 44.21], [3.63, 1.18, 43.21], [3.69, 4.43, 42.6], [4.92, 5.73, 42.5], [2.45, 5.73, 42.51], [1.21, 3.18, 42.3], [1.22, 1.6, 41.93], [1.22, 5.69, 41.2], [1.22, 7.28, 40.85], [2.45, 1.62, 40.61], [4.93, 1.62, 40.61], [3.69, 0.32, 40.55], [3.69, 5.33, 40.0], [3.7, 0.09, 38.92], [3.69, 5.11, 38.36], [4.93, 3.82, 38.31], [2.45, 3.81, 38.31], [1.22, 6.38, 38.06], [1.22, 7.97, 37.72], [1.22, 3.84, 36.99], [1.22, 2.25, 36.62], [2.44, 7.94, 36.39], [4.92, 7.94, 36.4], [3.68, 1.0, 36.33], [3.69, 4.22, 35.79], [3.68, 1.23, 34.7], [3.69, 4.43, 34.16], [4.93, 5.73, 34.1], [2.45, 5.73, 34.1], [1.21, 3.18, 33.88], [1.22, 1.6, 33.51], [1.22, 5.69, 32.78], [1.22, 7.28, 32.43], [2.45, 1.62, 32.19], [4.93, 1.61, 32.19], [3.68, 0.32, 32.17], [3.69, 5.22, 31.42], [3.68, 0.02, 30.56], [3.69, 5.11, 29.8], [4.92, 3.79, 29.59], [2.46, 3.8, 29.6], [1.22, 6.33, 29.69], [1.22, 7.93, 29.39], [1.22, 3.94, 28.31], [1.22, 2.35, 27.88], [2.44, 7.92, 28.07], [4.93, 7.91, 28.08], [3.69, 0.96, 27.97], [3.69, 1.08, 26.35]], "relaxed_positions_A": [[3.7, 8.11, 7.4], [1.23, 6.22, 8.16], [1.23, 2.95, 8.17], [3.7, 5.21, 9.86], [3.69, 2.0, 10.14], [1.23, 8.0, 10.83], [1.23, 3.89, 12.38], [3.7, 6.17, 12.9], [3.7, 1.19, 13.38], [1.23, 7.06, 14.77], [1.23, 2.07, 15.25], [3.7, 4.35, 15.77], [3.7, 0.23, 17.34], [1.23, 6.19, 17.86], [1.23, 2.94, 18.34], [3.7, 5.31, 19.73], [3.7, 2.05, 20.21], [1.23, 8.01, 20.73], [1.23, 3.88, 22.4], [3.69, 6.2, 22.87], [3.7, 1.17, 23.23], [1.22, 6.91, 24.82], [1.23, 1.89, 25.13], [3.69, 4.34, 26.41], [3.86, 5.21, 48.54], [3.76, 5.01, 46.97], [4.92, 3.59, 46.65], [2.46, 3.73, 46.86], [1.18, 6.39, 46.55], [1.25, 7.97, 46.2], [1.31, 3.77, 45.51], [1.4, 2.18, 45.05], [2.69, 7.89, 45.18], [0.14, 8.04, 44.78], [3.78, 1.07, 44.76], [3.71, 4.18, 44.16], [3.63, 1.17, 43.15], [3.69, 4.42, 42.55], [4.92, 5.72, 42.44], [2.45, 5.72, 42.46], [1.21, 3.17, 42.24], [1.22, 1.59, 41.87], [1.22, 5.68, 41.14], [1.22, 7.27, 40.79], [2.45, 1.61, 40.56], [4.93, 1.61, 40.55], [3.69, 0.31, 40.49], [3.69, 5.32, 39.94], [3.7, 0.08, 38.86], [3.69, 5.1, 38.31], [4.93, 3.81, 38.25], [2.45, 3.8, 38.25], [1.22, 6.37, 38.01], [1.22, 7.96, 37.66], [1.22, 3.83, 36.93], [1.23, 2.24, 36.57], [2.44, 7.93, 36.34], [4.92, 7.93, 36.34], [3.69, 0.99, 36.28], [3.69, 4.21, 35.73], [3.68, 1.22, 34.65], [3.69, 4.42, 34.1], [4.93, 5.72, 34.04], [2.45, 5.72, 34.04], [1.21, 3.17, 33.83], [1.22, 1.59, 33.46], [1.22, 5.68, 32.72], [1.22, 7.28, 32.4], [2.45, 1.6, 32.16], [4.92, 1.59, 32.16], [3.69, 0.28, 32.14], [3.69, 5.23, 31.45], [3.69, -0.02, 30.54], [3.69, 5.07, 29.82], [4.93, 3.78, 29.65], [2.46, 3.78, 29.65], [1.22, 6.3, 29.67], [1.22, 7.9, 29.36], [1.22, 3.91, 28.33], [1.22, 2.32, 27.92], [2.45, 7.9, 28.06], [4.93, 7.9, 28.07], [3.69, 0.95, 27.96], [3.69, 1.1, 26.35]], "largest_force_eV_per_A": 0.068}, "run_times": ["structure search with the learned potential PET-MAD and D3 (84 atoms): 264 s on 16 vCPUs (AMD EPYC).", "r²SCAN+rVV10 potentials and edges of a bulk crystal in our DFT code, 2 runs (12 to 24 atoms): 6 s each on 16 vCPUs (AMD EPYC).", "HSE06 band edges of a bulk crystal in our DFT code, 2 runs (12 to 24 atoms): 11 to 14 s each on 16 vCPUs (AMD EPYC, Intel Xeon).", "r²SCAN+rVV10 relaxation of a slab in our DFT code, 3 runs (24 to 84 atoms): 20 to 176 s each on 16 vCPUs (AMD EPYC, Intel Xeon).", "r²SCAN+rVV10 single point of a slab in our DFT code, 3 runs (24 to 84 atoms): 18 to 149 s each on 16 vCPUs (AMD EPYC, Intel Xeon)."]}